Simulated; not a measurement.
{"series": "Adsorption of NHx on hydroxylated α-Al₂O₃(0001), with 15.3 bridging OH per nm²", "what_changes": "the number of H", "about": "These values are gathered from the members' own records, and the series may have further members that aren't given here. A pair of members is compared in the methods that have both. The methods disagree on it if two put it in opposite orders, each by more than any stated margin, and it's otherwise too close to tell if one is within that margin. Signs are counted likewise. A percentage is null where the mean size is within the margin. Agreement between methods doesn't show that they're right.", "quantities": [{"quantity": "adsorption energy, in eV", "methods_and_checks": ["Plane-wave PAW DFT, with one adsorbate in a periodic slab's cell. A learned potential proposed the poses, r²SCAN+rVV10 relaxed the best, and the other functionals took its lowest structure, which they relaxed again on metals and left as it was elsewhere, so another form may be lower in them. Each value is for the lowest structure found in which the adsorbate stays whole, counted from the clean slab and the free adsorbate, and is negative for binding. A member that reacted in every start, or in effect in its lowest structure, is missing. Reactions weren't searched for and no barrier was calculated, so a member with no remark on a lower product may be only metastable too. Members can also differ in their cell, as each one's coverage shows, and unlike surfaces in their slab's thickness and in how fully they're ended."], "members": [{"member": "N", "note": "0.7 per nm²; no bond to the surface; the search also met a lower product of a reaction, at -1.92 eV in r²SCAN+rVV10; its class is unchecked against measurements", "r²SCAN+rVV10": -0.11, "rev-vdW-DF2": -0.12, "RPBE-D3": -0.13, "HSE06-D3": -0.09, "ωB97M-V": -0.09}, {"member": "NH", "note": "0.7 per nm²; N bonded to the surface's O at 1.53 Å, hydrogen-bonded; the search also met a lower product of a reaction, at -2.05 eV in r²SCAN+rVV10; its class is unchecked against measurements", "r²SCAN+rVV10": -0.49, "rev-vdW-DF2": -0.86, "RPBE-D3": -0.56, "HSE06-D3": -0.53, "ωB97M-V": -0.54}, {"member": "NH2", "note": "0.7 per nm²; hydrogen-bonded; its class is unchecked against measurements", "r²SCAN+rVV10": -0.41, "rev-vdW-DF2": -0.39, "RPBE-D3": -0.38, "HSE06-D3": -0.41, "ωB97M-V": -0.39}, {"member": "NH3", "note": "0.7 per nm²; hydrogen-bonded; its class is unchecked against measurements", "r²SCAN+rVV10": -0.54, "rev-vdW-DF2": -0.51, "RPBE-D3": -0.52, "HSE06-D3": -0.56, "ωB97M-V": -0.47}], "agreement": {"margin": 0.05, "all methods": {"on_each_member's_sign": {"agree": 4, "disagree": 0}, "on_each_pair's_order": {"agree": 5, "disagree": 0, "too_close_to_tell": 1}}, "rev-vdW-DF2 against r²SCAN+rVV10": {"on_each_member's_sign": {"agree": 4, "disagree": 0}, "on_each_pair's_order": {"agree": 5, "disagree": 0, "too_close_to_tell": 1}, "mean_difference": -0.0825, "mean_absolute_difference_as_percent_of_the_mean_size": 27.7, "mean_absolute_difference_in_changes_between_members_as_percent_of_their_mean_size": 89.8}, "RPBE-D3 against r²SCAN+rVV10": {"on_each_member's_sign": {"agree": 4, "disagree": 0}, "on_each_pair's_order": {"agree": 5, "disagree": 0, "too_close_to_tell": 1}, "mean_difference": -0.01, "mean_absolute_difference_as_percent_of_the_mean_size": 9.0, "mean_absolute_difference_in_changes_between_members_as_percent_of_their_mean_size": 24.8}, "HSE06-D3 against r²SCAN+rVV10": {"on_each_member's_sign": {"agree": 4, "disagree": 0}, "on_each_pair's_order": {"agree": 5, "disagree": 0, "too_close_to_tell": 1}, "mean_difference": -0.01, "mean_absolute_difference_as_percent_of_the_mean_size": 5.2, "mean_absolute_difference_in_changes_between_members_as_percent_of_their_mean_size": 14.6}, "ωB97M-V against r²SCAN+rVV10": {"on_each_member's_sign": {"agree": 4, "disagree": 0}, "on_each_pair's_order": {"agree": 5, "disagree": 0, "too_close_to_tell": 1}, "mean_difference": 0.015, "mean_absolute_difference_as_percent_of_the_mean_size": 10.3, "mean_absolute_difference_in_changes_between_members_as_percent_of_their_mean_size": 26.3}}}]}